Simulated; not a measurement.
{"formula": "Tl2CaO2", "space_group": "R-3m", "property": "Bader charges", "method": {"name": "r²SCAN+rVV10, with Bader's analysis of the density", "program": "our DFT code", "known_error": "In our tests on over 100 crystals, our DFT code's and VASP's mean charges of an element differed by 0.01 e in the median, and by about 0.3 e at most, in perchlorates, where our DFT code's match a calculation with all the electrons."}, "notes": ["A Bader charge is not an oxidation state: in a salt it's usually smaller, and in an alloy it also counts how the atoms share the space.", "Our own script averages the atoms' charges, and gives any maximum of the density on a bond between two like atoms of a non-metal or metalloid to those atoms.", "The values leave out spin–orbit coupling.", "The remaining notes are on the crystal's structure and ground state.", "The gap in r²SCAN+rVV10 is typically 20 to 30% too narrow, by our tests."], "structure": {"cell": {"a": 3.451, "c": 27.499}, "sites": [["Tl", "6c", 0, 0, 0.2289], ["Ca", "3a", 0, 0, 0], ["O", "6c", 0, 0, 0.3804]], "relaxed_in": "r²SCAN+rVV10", "starting_structure": "a guess, made by putting other elements into another crystal's structure, and relaxing or resizing it with learned potentials"}, "values": {"mean_charges_e": {"Tl": 0.56, "Ca": 1.54, "O": -1.33}, "mean_basin_volumes_Å3": {"Tl": 27.3, "Ca": 11.4, "O": 14.2}}, "ground_state": {"method": "r²SCAN+rVV10", "program": "our DFT code", "energy_above_hull_meV_per_atom": 0, "magnetic_order": "none"}, "run_times": {"this_property": ["Our DFT code, r²SCAN+rVV10 single point with Bader charges (5 atoms, 432 k-points): 7 s on 4 vCPUs (Intel Xeon)."]}}